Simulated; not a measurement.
{"material": "Pnnm OsP₂(101) on F-43m GaSb(100)", "family": "junctions of semiconductors and insulators", "design": {"substrate": "GaSb", "film": "OsP2", "fit": 1}, "method": "One abrupt interface between two stoichiometric slabs in vacuum, at 0 K, with the film strained to the substrate. Indices are on the axes of each space group's standard setting. Each crystal was relaxed beforehand in r²SCAN+rVV10 in VASP. The learned potential PET-MAD ranked its faces and endings, and with D3 chose the arrangement, and but for magnetic metals and some other magnets set the film's thinning and inner displacements and each slab's far face, which DFT holds as they are. r²SCAN+rVV10 in our DFT code (PAW, 480 eV, dipole correction) relaxed up to 6 Å on each side of the interface, and the same atoms of each slab alone, for up to three pairs of endings. The values are those of the pair whose joined cell has the lowest energy in that DFT, once their unlike far faces are allowed for. The joined cells have the same atoms, and what one far face costs more than another is taken from single points of the same method, on slabs as wide as one repeat of the ending, which have those far faces, as the potential relaxed them, under the same top. Band edges are those of the unstrained bulk crystals in HSE06, plus any spin–orbit shift, lined up by the atoms' potentials in each slab's middle, and followed to the interface along any field there. The spin–orbit shifts of GaSb and OsP₂ are from r²SCAN in VASP.", "check_against_measurements": {"summary": "The valence offsets were compared with published measurements on 103 pairs, whatever face was measured, and the conduction offsets on 40, many of them derived from measured gaps. They were 0.91 and 0.93 eV off (root mean square). Half of the valence offsets were within 0.38 eV, but 19 missed by over 1 eV, and the worst by 3.9 eV. Sorted afterwards, those with a face that is said to be made neutral by a partly filled plane, or with a warning of a field, did no better than predicting no change, and those with a gap of over 6 eV were about 1.2 eV off. The work and the dipole are unchecked. About a fifth of the library was added after this comparison: most of its magnets, ordered alloys and semimetals, every crystal of over 24 atoms, and those with Pr, Nd or a noble gas.", "properties": {"valence offset": {"bar": "missed, with a mean error in a change of 0.92 eV, against a bar of 0.35 and 1.76 for predicting no change", "least_change_taken_as_resolved": "0.95 eV"}, "conduction offset": {"bar": "missed, with a mean error in a change of 0.70 eV, against a bar of 0.35 and 1.42 for predicting no change", "least_change_taken_as_resolved": "0.95 eV"}}}, "known_limit": "Our DFT code often warns that a k-mesh, which is shifted off Γ, lacks the crystal's symmetry. For 107 bulk crystals with that warning, the HSE06 gaps were within 0.1 eV of VASP's. Its effect on the slabs is untested.", "warnings": ["Nothing tests how far the two crystals would react in time, or whether this interface could be grown. Other faces, endings or oxygen contents can give very different values."], "caution": "Some of these results are doubtful; see the notes after them.", "substrate": {"formula": "GaSb", "space_group": "F-43m", "lattice_lengths_A": [6.11, 6.11, 6.11], "face": "(100)", "cells_in_the_ending": 2, "outer_planes_before_relaxing": "Ga, Sb₂ at 1.5 Å", "on_the_relaxed_bare_face": "each element's outermost atom lies at a depth of 0.0 Å for Ga and 0.1 Å for Sb", "hse06_gap_eV": 0.61, "r2scan_rvv10_gap_without_spin_orbit_coupling_eV": 0.49, "spin_orbit_coupling_included": true, "bare_ionisation_energy_eV": null, "bare_electron_affinity_eV": null}, "film": {"formula": "OsP2", "space_group": "Pnnm", "lattice_lengths_A": [5.088, 5.895, 2.931], "face": "(101)", "cells_in_the_ending": 1, "outer_planes_before_relaxing": "P₂, Os₂ at 0.4 Å, P₂ at 0.8 Å, P₂ at 2.5 Å", "on_the_relaxed_bare_face": "each element's outermost atom lies at a depth of 0.0 Å for P and 0.4 Å for Os", "note": "The lattice lengths are the unstrained crystal's, and the bare levels the strained film's.", "hse06_gap_eV": 1.37, "r2scan_rvv10_gap_without_spin_orbit_coupling_eV": 0.92, "spin_orbit_coupling_included": true, "bare_ionisation_energy_eV": 5.78, "bare_electron_affinity_eV": 4.41}, "fit": "1 cell of OsP₂(101) on 2 of GaSb(100), with [010] along [001], in 37.3 Å² and 86 atoms; the film is strained by +4.0% and +3.6% in the plane and −0.1% along its normal", "values": {"valence_offset_eV": -0.56, "conduction_offset_eV": 0.2, "work_of_separation_J_per_m2": null, "shortest_distance_across_A": 2.31, "interface_dipole_eV": null, "alignment": "straddling (type I), with the lower conduction edge in GaSb and the higher valence edge in GaSb"}, "standard_errors": {}, "definitions": {"valence_offset_eV": "The film's valence edge less the substrate's.", "conduction_offset_eV": "The film's conduction edge less the substrate's.", "work_of_separation_J_per_m2": "The energy to part the interface into two relaxed slabs, with the film still strained.", "shortest_distance_across_A": "The shortest distance between an atom of the substrate and one of the film.", "interface_dipole_eV": "How far joining raises the film's levels against the substrate's, from where a common vacuum level puts them."}, "search": ["GaSb(100) is made neutral by a partly filled outer plane, and ends, before relaxing and in 2 cells of its face, in Ga, Sb₂ at 1.5 Å", "OsP₂ ends, before relaxing and in one cell of its face, in P₂, Os₂ at 0.4 Å, P₂ at 0.8 Å, P₂ at 2.5 Å"], "other_endings": null, "bonding": "shortest distance across 2.31 Å (P–Ga, the film's atom first); contacts within 1.17 times their covalent radii and 0.7 Å of both atoms' shortest: P–Ga 2.7 per nm² at 2.31 Å, Os–Ga 2.7 per nm² at 2.65 Å, Os–Sb 5.4 per nm² at 2.68–2.83 Å, P–Sb 2.7 per nm² at 2.72 Å", "structure": {"cell_A": [[4.32, 4.32, 0.0], [-4.32, 4.32, 0.0], [0.0, 0.0, 60.48]], "symbols": "Ga Sb Sb Ga Ga Sb Sb Ga Ga Sb Sb Ga Ga Sb Sb Ga Ga Sb Sb Ga Ga Sb Sb Ga Ga Sb Sb Ga Ga Sb Sb Ga P P Os Os P P P P Os Os P P P P Os Os P P P P Os Os P P P P Os Os P P P P Os Os P P P P Os Os P P P P Os Os P P P P Os Os P P", "substrate_atoms": 32, "positions_from_the_learned_potential_A": [[-4.31, 4.32, 7.89], [1.84, 4.32, 8.01], [-1.82, 4.32, 8.0], [2.16, 2.16, 9.61], [2.16, 6.48, 9.61], [0.0, 2.15, 11.18], [-0.0, 6.49, 11.18], [-0.0, 0.0, 12.7], [-0.0, 4.32, 12.7], [2.16, 4.32, 14.23], [-2.16, 4.32, 14.23], [2.16, 2.16, 15.76], [2.16, 6.48, 15.76], [-0.0, 2.16, 17.28], [-0.0, 6.48, 17.28], [0.0, 0.0, 18.81], [0.0, 4.32, 18.81], [2.16, 4.32, 20.34], [-2.16, 4.32, 20.34], [2.16, 2.16, 21.87], [-2.16, 2.16, 21.87], [0.0, 2.16, 23.39], [-0.0, 6.48, 23.39], [0.0, 0.0, 24.92], [0.0, 4.32, 24.92], [2.14, 4.39, 26.45], [-2.14, 4.34, 26.45], [2.16, 2.23, 27.95], [-2.14, 2.2, 28.05], [0.07, 1.46, 29.49], [-0.03, 6.41, 29.51], [-0.63, 3.95, 29.98], [-1.97, 5.87, 52.59], [1.19, 4.7, 52.59], [0.12, 6.78, 52.23], [0.27, 2.61, 52.23], [-1.97, 3.62, 52.11], [3.44, 4.7, 52.11], [1.21, 2.61, 50.2], [0.13, 5.83, 50.2], [3.37, 3.69, 49.8], [-0.97, 3.68, 49.8], [-3.12, 4.75, 49.41], [2.3, 5.85, 49.4], [0.12, 3.71, 47.7], [-0.97, 6.92, 47.71], [2.27, 4.78, 47.29], [-2.05, 4.78, 47.29], [0.1, 1.53, 46.89], [1.19, 6.95, 46.88], [-0.96, 4.79, 45.16], [2.27, 3.68, 45.17], [1.19, 5.85, 44.76], [1.19, 1.53, 44.76], [-0.97, 2.6, 44.35], [0.12, 8.03, 44.34], [-2.04, 5.86, 42.62], [1.2, 4.75, 42.63], [0.12, 6.93, 42.22], [0.12, 2.61, 42.22], [-2.05, 3.68, 41.81], [3.36, 4.78, 41.8], [1.21, 2.62, 40.09], [0.12, 5.83, 40.09], [3.36, 3.69, 39.68], [-0.96, 3.69, 39.68], [-3.13, 4.76, 39.27], [2.28, 5.86, 39.26], [0.13, 3.7, 37.55], [-0.96, 6.91, 37.56], [2.28, 4.76, 37.14], [-2.03, 4.76, 37.14], [0.12, 1.51, 36.73], [1.21, 6.94, 36.73], [-0.96, 4.79, 35.02], [2.25, 3.68, 35.04], [1.18, 5.86, 34.61], [1.19, 1.55, 34.63], [-0.97, 2.63, 34.21], [0.09, 8.03, 34.24], [-2.08, 5.91, 32.44], [1.15, 4.77, 32.41], [0.1, 6.96, 32.13], [0.07, 2.56, 32.15], [-2.12, 3.73, 31.75], [3.38, 4.75, 31.87]], "relaxed_positions_A": [[-4.31, 4.32, 7.89], [1.84, 4.32, 8.01], [-1.82, 4.32, 8.0], [2.16, 2.16, 9.61], [2.16, 6.48, 9.61], [0.0, 2.15, 11.18], [-0.0, 6.49, 11.18], [0.0, 0.0, 12.7], [0.0, 4.32, 12.7], [2.16, 4.32, 14.23], [-2.16, 4.32, 14.23], [2.16, 2.16, 15.76], [2.16, 6.48, 15.76], [0.0, 2.16, 17.28], [0.0, 6.48, 17.28], [0.0, 0.0, 18.81], [0.0, 4.32, 18.81], [2.16, 4.32, 20.34], [-2.16, 4.32, 20.34], [2.16, 2.16, 21.87], [-2.16, 2.16, 21.87], [0.0, 2.16, 23.39], [0.0, 6.48, 23.39], [0.0, 0.0, 24.92], [0.0, 4.32, 24.92], [2.14, 4.41, 26.46], [-2.15, 4.35, 26.44], [2.19, 2.23, 27.94], [-2.12, 2.24, 28.07], [0.1, 1.4, 29.51], [-0.02, 6.33, 29.49], [-0.67, 3.88, 29.93], [-2.0, 5.86, 52.53], [1.16, 4.69, 52.52], [0.1, 6.77, 52.16], [0.25, 2.6, 52.16], [-1.99, 3.61, 52.05], [3.41, 4.69, 52.04], [1.19, 2.6, 50.13], [0.1, 5.82, 50.13], [3.35, 3.68, 49.74], [-0.99, 3.67, 49.74], [-3.15, 4.74, 49.34], [2.28, 5.84, 49.34], [0.09, 3.7, 47.63], [-1.0, 6.91, 47.64], [2.24, 4.77, 47.23], [-2.07, 4.77, 47.23], [0.08, 1.52, 46.82], [1.17, 6.94, 46.81], [-0.99, 4.78, 45.1], [2.25, 3.67, 45.1], [1.17, 5.84, 44.69], [1.17, 1.52, 44.69], [-1.0, 2.59, 44.28], [0.09, 8.02, 44.27], [-2.06, 5.85, 42.56], [1.17, 4.74, 42.57], [0.09, 6.92, 42.15], [0.09, 2.6, 42.15], [-2.08, 3.67, 41.74], [3.33, 4.77, 41.74], [1.18, 2.61, 40.02], [0.1, 5.82, 40.03], [3.34, 3.68, 39.61], [-0.98, 3.68, 39.61], [-3.15, 4.75, 39.21], [2.26, 5.85, 39.2], [0.11, 3.69, 37.48], [-0.98, 6.9, 37.49], [2.26, 4.75, 37.08], [-2.06, 4.75, 37.08], [0.09, 1.5, 36.67], [1.18, 6.93, 36.66], [-0.97, 4.77, 34.95], [2.25, 3.65, 34.97], [1.19, 5.82, 34.54], [1.2, 1.52, 34.58], [-0.99, 2.6, 34.16], [0.11, 8.0, 34.2], [-2.08, 5.88, 32.4], [1.1, 4.75, 32.36], [0.09, 6.93, 32.1], [0.08, 2.54, 32.1], [-2.14, 3.7, 31.71], [3.37, 4.73, 31.82]], "largest_force_eV_per_A": 0.065}, "notes_on_the_results": {"warnings": ["GaSb's bare levels, and so the dipole, are those of its partly filled plane, and may be far from a real surface's. So may the line-up, where the crystals hardly bond.", "Alone, the slab of OsP₂ has states deep in its gap, as a face that isn't fully reconstructed does. Its bare levels, the dipole and the work may therefore be far from a real surface's, and so may the line-up where the crystals hardly bond.", "The joined cell has next to no gap in r²SCAN, so the offsets depend on how the states there are filled.", "The joined cell has rearranged, moving an atom of Ga in GaSb by 1.4 Å, and another search could end elsewhere.", "Alone, the slab of GaSb has rearranged, moving an atom of Ga by 1.3 Å. Its bare levels are that slab's, and the work is measured against it.", "The comparison with measurements ranked the pairs of endings by their works of separation less the learned potential's costs of cutting their faces, and wasn't repeated with this ranking."], "why_null": "Values of other_endings, bare_ionisation_energy_eV, bare_electron_affinity_eV, work_of_separation_J_per_m2 and interface_dipole_eV that aren't known to be sound are left out."}, "run_times": ["structure search with the learned potential PET-MAD and D3 (86 atoms): 259 s on 16 vCPUs (AMD EPYC).", "r²SCAN+rVV10 potentials and edges of a bulk crystal in our DFT code, 2 runs (2 to 6 atoms): 4 to 11 s each on 16 vCPUs (AMD EPYC).", "HSE06 band edges of a bulk crystal in our DFT code, 2 runs (2 to 6 atoms): 7 to 8 s each on 16 vCPUs (AMD EPYC).", "r²SCAN+rVV10 relaxation of a slab in our DFT code, 5 runs (32 to 86 atoms): 42 to 1,232 s each on 16 vCPUs (AMD EPYC, Intel Xeon).", "r²SCAN+rVV10 single point of a slab in our DFT code, 5 runs (32 to 86 atoms): 18 to 137 s each on 16 vCPUs (AMD EPYC, Intel Xeon).", "r²SCAN+rVV10 single points of two or three slabs that differ in their far faces, for the ranking, in our DFT code (32 to 36 atoms): 76 s on 16 vCPUs (Intel Xeon).", "HSE06 band edges of GaSb, at listed points and over the zone, in our DFT code (2 atoms): 11 s on 16 vCPUs (AMD EPYC).", "HSE06 band edges of OsP₂, at listed points and over the zone, in our DFT code (6 atoms): 14 s on 16 vCPUs (AMD EPYC)."]}